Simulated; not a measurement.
{"material": "Fd-3m TiW(110) [bcc (110)] on F-43m ScAuSn(110)", "family": "metals on semiconductors and insulators", "design": {"substrate": "ScAuSn", "film": "TiW", "fit": 1}, "method": "One abrupt interface between two stoichiometric slabs in vacuum, at 0 K, with the film strained to the substrate. Indices are on the axes of each space group's standard setting. Each crystal was relaxed beforehand in r²SCAN+rVV10 in VASP. The learned potential PET-MAD ranked its faces and endings, and with D3 chose the arrangement, and but for magnetic metals and some other magnets set the film's thinning and inner displacements and each slab's far face, which DFT holds as they are. r²SCAN+rVV10 in our DFT code (PAW, 480 eV, dipole correction) relaxed up to 6 Å on each side of the interface, and the same atoms of each slab alone, for up to three pairs of endings. The values are those of the pair with the highest work of separation less the cost of its two cuts, which is the potential's less what the bare slabs gain in DFT. Band edges are those of the unstrained bulk crystals in HSE06, plus any spin–orbit shift from r²SCAN in VASP, lined up by the atoms' potentials in each slab's middle, and followed to the interface along any field there.", "check_against_measurements": {"summary": "The barriers were compared with published measurements on 249 pairs, whatever face was measured and with a pair's two barriers related by its measured gap, and were 0.45 eV off for electrons and 0.53 for holes (root mean square), with the largest misses on wide gaps. Their differences between two substrates under one metal beat predicting none, though for electrons only narrowly without the gaps of over 5 eV, but those between two metals on one substrate didn't: they were 0.44 eV off against 0.38, though 70% of those measured at 0.2 eV or more had the right sign. The works were compared with those of 62 pairs, mostly from liquid drops on ceramics or glass and then raised by 28% (the median by which the solid metals' calculated surface energies exceed their liquids' measured surface tensions), and were 0.76 J/m² too high on average, most of all on nitrides, SiC and diamond, and their differences were worse than predicting none (1.04 against 0.54 J/m²). The dipole is unchecked. Where two metals' barriers were calculated to differ by 0.65 eV or more, the measured difference was typically a third of that, so a ranking of metals is the calculation's, and may not hold in real contacts. The 25 electron barriers that were calculated at 0.6 eV or less, with 1.5 eV or more for holes, were 0.5 eV too low on average. About a fifth of the library was added after this comparison: most of its magnets, ordered alloys and semimetals, every crystal of over 24 atoms, and those with Pr, Nd or a noble gas. Eleven electron barriers with those metals, seven of them Cr's, were then 0.77 eV off, or 0.43 without Cr on BN, which was 2.2 eV too low. Three more were stopped unfinished.", "properties": {"electron barrier": {"bar": "missed, with an error in a change of substrate of 0.63 eV, against a bar of 0.40 and 1.31 for predicting no change", "least_change_taken_as_resolved": "0.65 eV"}, "hole barrier": {"bar": "missed, with an error in a change of substrate of 0.80 eV, against a bar of 0.40 and 1.71 for predicting no change", "least_change_taken_as_resolved": "0.8 eV"}}, "failed": {"a barrier's change between two metals on one substrate": "an error of 0.44 eV, against a bar of 0.40 and 0.38 for predicting no change", "work of separation": "an error in a change of 1.04 J/m², against a bar of 0.45 and 0.54 for predicting no change"}}, "known_limit": "Against measurements of liquid metals on crystals with a gap, this method's works of separation did worse than predicting no change. They are those of ideal, clean faces, and can be many times the measured ones, above all on diamond, SiC and nitrides. Our DFT code often warns that a k-mesh, which is shifted off Γ, lacks the crystal's symmetry. For 107 bulk crystals with that warning, the HSE06 gaps were within 0.1 eV of VASP's. Its effect on the slabs is untested.", "warnings": ["TiW is a small ordered cell, which stands for a crystal whose mixed atoms are usually disordered.", "Nothing tests how far the two crystals would react in time, or whether this interface could be grown. Other faces, endings or oxygen contents can give very different values."], "caution": "Some of these results are doubtful; see the notes after them.", "substrate": {"formula": "ScAuSn", "space_group": "F-43m", "lattice_lengths_A": [6.45, 6.45, 6.45], "face": "(110)", "cells_in_the_ending": 1, "outer_planes_before_relaxing": "ScAuSn, ScAuSn at 2.3 Å", "on_the_relaxed_bare_face": "each element's outermost atom lies at a depth of 0.0 Å for Sn, 0.3 Å for Sc and 0.3 Å for Au", "hse06_gap_eV": 0.16, "r2scan_rvv10_gap_without_spin_orbit_coupling_eV": 0.22, "spin_orbit_coupling_included": true, "bare_ionisation_energy_eV": 4.16, "bare_electron_affinity_eV": 4.01}, "film": {"formula": "TiW", "space_group": "Fd-3m", "lattice_lengths_A": [6.341, 6.341, 6.341], "face": "(110)", "cells_in_the_ending": 1, "outer_planes_before_relaxing": "Ti₂W₂, Ti₂W₂ at 2.2 Å", "on_the_relaxed_bare_face": "each element's outermost atom lies at a depth of 0.0 Å for Ti and 0.2 Å for W", "note": "The lattice lengths are the unstrained crystal's, and the bare levels the strained film's.", "bare_work_function_eV": 4.63}, "fit": "1 cell of TiW(110) on 1 of ScAuSn(110), with [1-10] along [1-10], in 29.4 Å² and 54 atoms; the film is strained by +1.7% and +1.7% in the plane and −1.9% along its normal", "values": {"electron_barrier_eV": 0.23, "hole_barrier_eV": -0.08, "work_of_separation_J_per_m2": 3.75, "shortest_distance_across_A": 2.74, "interface_dipole_eV": 0.39}, "standard_errors": {"electron_barrier_eV": 0.08, "hole_barrier_eV": 0.08, "interface_dipole_eV": 0.08}, "definitions": {"electron_barrier_eV": "The substrate's conduction edge less the Fermi level.", "hole_barrier_eV": "The Fermi level less the substrate's valence edge.", "work_of_separation_J_per_m2": "The energy to part the interface into two relaxed slabs, with the film still strained.", "shortest_distance_across_A": "The shortest distance between an atom of the substrate and one of the film.", "interface_dipole_eV": "How far joining raises the film's levels against the substrate's, from where a common vacuum level puts them.", "standard_errors": "Rough allowances for tied endings, a field in a slab, charge in r²SCAN's bands or a semimetal's gap on the k-mesh. They aren't statistical, and leave out the method's own error."}, "search": ["the learned potential PET-MAD, with D3's dispersion, relaxed 32 placings, and has a work of separation of 3.92 J/m² for this one", "ScAuSn ends, before relaxing and in one cell of its face, in ScAuSn, ScAuSn at 2.3 Å", "TiW ends, before relaxing and in one cell of its face, in Ti₂W₂, Ti₂W₂ at 2.2 Å", "TiW's indices are on its ordered cell's axes, and its (110) is the (110) face of its parent bcc"], "other_endings": [], "bonding": "shortest distance across 2.74 Å (Ti–Au, the film's atom first); contacts within 1.17 times their covalent radii and 0.7 Å of both atoms' shortest: Ti–Au 10.2 per nm² at 2.74–3.19 Å, W–Au 3.4 per nm² at 2.83 Å, W–Sn 3.4 per nm² at 2.88 Å, W–Sc 10.2 per nm² at 2.90–3.37 Å, Ti–Sn 10.2 per nm² at 2.90–3.12 Å, Ti–Sc 3.4 per nm² at 2.92 Å", "structure": {"cell_A": [[4.561, 0.0, 0.0], [0.0, 6.45, 0.0], [0.0, 0.0, 48.0]], "symbols": "Sc Au Sn Sc Au Sn Sc Au Sn Sc Au Sn Sc Au Sn Sc Au Sn Sc Au Sn Sc Au Sn Sc Au Sn Sc Au Sn Ti Ti W W Ti Ti W W Ti Ti W W Ti Ti W W Ti Ti W W Ti Ti W W", "substrate_atoms": 30, "positions_from_the_learned_potential_A": [[2.28, 3.28, 7.29], [4.56, 4.96, 7.24], [2.28, 0.13, 6.96], [0.0, 0.0, 9.45], [2.28, 1.58, 9.48], [4.56, 3.2, 9.46], [2.28, 3.22, 11.75], [0.0, 4.84, 11.75], [2.28, 0.0, 11.75], [4.56, 0.0, 14.03], [2.28, 1.61, 14.03], [0.0, 3.22, 14.03], [2.28, 3.22, 16.31], [4.56, 4.84, 16.31], [2.28, 0.0, 16.31], [0.0, 0.0, 18.59], [2.28, 1.61, 18.59], [4.56, 3.22, 18.59], [2.28, 3.22, 20.87], [0.0, 4.84, 20.87], [2.28, 0.0, 20.87], [0.0, 0.0, 23.15], [2.28, 1.61, 23.15], [0.0, 3.22, 23.15], [2.28, 3.22, 25.44], [0.0, 4.84, 25.38], [2.28, 0.02, 25.44], [0.0, 0.02, 27.63], [2.28, 1.64, 27.8], [0.0, 3.41, 27.77], [2.29, 4.9, 41.04], [0.01, 0.12, 41.04], [0.01, 3.3, 40.87], [2.29, 1.71, 40.88], [0.01, 1.71, 38.81], [2.29, 3.31, 38.81], [2.29, 0.09, 38.85], [0.01, 4.93, 38.85], [2.29, 4.93, 36.62], [0.01, 0.09, 36.62], [0.01, 3.32, 36.62], [2.29, 1.7, 36.62], [0.0, 1.71, 34.42], [2.28, 3.31, 34.42], [2.28, 0.1, 34.43], [0.0, 4.91, 34.43], [2.28, 4.9, 32.24], [4.56, 0.12, 32.29], [4.56, 3.3, 32.21], [2.28, 1.72, 32.18], [0.0, 1.66, 30.05], [2.28, 3.41, 29.89], [2.29, 0.03, 30.12], [4.56, 4.99, 30.12]], "relaxed_positions_A": [[2.28, 3.28, 7.29], [4.56, 4.96, 7.24], [2.28, 0.13, 6.96], [0.0, 0.0, 9.45], [2.28, 1.58, 9.48], [4.56, 3.2, 9.46], [2.28, 3.22, 11.75], [0.0, 4.84, 11.75], [2.28, 0.0, 11.75], [4.56, 0.0, 14.03], [2.28, 1.61, 14.03], [0.0, 3.22, 14.03], [2.28, 3.22, 16.31], [4.56, 4.84, 16.31], [2.28, 0.0, 16.31], [0.0, 0.0, 18.59], [2.28, 1.61, 18.59], [4.56, 3.22, 18.59], [2.28, 3.22, 20.87], [0.0, 4.84, 20.87], [2.28, 0.0, 20.87], [0.0, 0.0, 23.15], [2.28, 1.61, 23.15], [0.0, 3.22, 23.15], [2.28, 3.23, 25.46], [0.0, 4.84, 25.38], [2.28, 0.03, 25.46], [0.0, 0.0, 27.65], [2.28, 1.65, 27.83], [0.0, 3.39, 27.76], [2.28, 4.9, 41.04], [0.0, 0.12, 41.04], [0.01, 3.3, 40.87], [2.28, 1.71, 40.87], [0.0, 1.7, 38.81], [2.28, 3.3, 38.81], [2.28, 0.08, 38.85], [0.0, 4.93, 38.85], [2.28, 4.92, 36.62], [0.0, 0.09, 36.62], [0.0, 3.32, 36.62], [2.28, 1.7, 36.62], [0.0, 1.72, 34.42], [2.28, 3.3, 34.43], [2.28, 0.1, 34.44], [0.0, 4.91, 34.44], [2.28, 4.91, 32.29], [4.56, 0.12, 32.31], [4.56, 3.31, 32.23], [2.28, 1.71, 32.2], [0.0, 1.62, 30.07], [2.28, 3.45, 29.9], [2.28, -0.0, 30.13], [4.56, 5.0, 30.15]], "largest_force_eV_per_A": 0.01}, "notes_on_the_results": {"warnings": ["A negative barrier's size isn't reliable, since the edges were corrected after the charge had settled, and the k-mesh misses the band's extremum. It means that there is little or no barrier, and that the other is about the gap."]}, "run_times": ["structure search with the learned potential PET-MAD and D3 (54 atoms): 126 s on 16 vCPUs (AMD EPYC).", "r²SCAN+rVV10 potentials and edges of a bulk crystal in our DFT code (3 atoms): 4 s on 16 vCPUs (AMD EPYC).", "HSE06 band edges of a bulk crystal in our DFT code (3 atoms): 10 s on 16 vCPUs (AMD EPYC).", "r²SCAN+rVV10 relaxation of a slab in our DFT code, 3 runs (24 to 54 atoms): 56 to 182 s each on 16 vCPUs (AMD EPYC, Intel Xeon).", "r²SCAN+rVV10 single point of a slab in our DFT code, 3 runs (24 to 54 atoms): 42 to 177 s each on 16 vCPUs (AMD EPYC, Intel Xeon)."]}